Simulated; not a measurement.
{"material": "Fm-3m ZrN(100) on P4₂/mnm MgF₂(100)", "family": "metals on semiconductors and insulators", "design": {"substrate": "MgF2", "film": "ZrN", "fit": 1}, "method": "One abrupt interface between two stoichiometric slabs in vacuum, at 0 K, with the film strained to the substrate. Indices are on the axes of each space group's standard setting. Each crystal was relaxed beforehand in r²SCAN+rVV10 in VASP. The learned potential PET-MAD ranked its faces and endings, and with D3 chose the arrangement, and but for magnetic metals and some other magnets set the film's thinning and inner displacements and each slab's far face, which DFT holds as they are. r²SCAN+rVV10 in our DFT code (PAW, 480 eV, dipole correction) relaxed up to 6 Å on each side of the interface, and the same atoms of each slab alone, for up to three pairs of endings. The values are those of the pair with the highest work of separation less the cost of its two cuts, which is the potential's less what the bare slabs gain in DFT. Band edges are those of the unstrained bulk crystals in HSE06, plus any spin–orbit shift from r²SCAN in VASP, lined up by the atoms' potentials in each slab's middle, and followed to the interface along any field there.", "check_against_measurements": {"summary": "The barriers were compared with published measurements on 249 pairs, whatever face was measured and with a pair's two barriers related by its measured gap, and were 0.45 eV off for electrons and 0.53 for holes (root mean square), with the largest misses on wide gaps. Their differences between two substrates under one metal beat predicting none, though for electrons only narrowly without the gaps of over 5 eV, but those between two metals on one substrate didn't: they were 0.44 eV off against 0.38, though 70% of those measured at 0.2 eV or more had the right sign. The works were compared with those of 62 pairs, mostly from liquid drops on ceramics or glass and then raised by 28% (the median by which the solid metals' calculated surface energies exceed their liquids' measured surface tensions), and were 0.76 J/m² too high on average, most of all on nitrides, SiC and diamond, and their differences were worse than predicting none (1.04 against 0.54 J/m²). The dipole is unchecked. Where two metals' barriers were calculated to differ by 0.65 eV or more, the measured difference was typically a third of that, so a ranking of metals is the calculation's, and may not hold in real contacts. The 25 electron barriers that were calculated at 0.6 eV or less, with 1.5 eV or more for holes, were 0.5 eV too low on average. About a fifth of the library was added after this comparison: most of its magnets, ordered alloys and semimetals, every crystal of over 24 atoms, and those with Pr, Nd or a noble gas. Eleven electron barriers with those metals, seven of them Cr's, were then 0.77 eV off, or 0.43 without Cr on BN, which was 2.2 eV too low. Three more were stopped unfinished.", "properties": {"electron barrier": {"bar": "missed, with an error in a change of substrate of 0.63 eV, against a bar of 0.40 and 1.31 for predicting no change", "least_change_taken_as_resolved": "0.65 eV"}, "hole barrier": {"bar": "missed, with an error in a change of substrate of 0.80 eV, against a bar of 0.40 and 1.71 for predicting no change", "least_change_taken_as_resolved": "0.8 eV"}}, "failed": {"a barrier's change between two metals on one substrate": "an error of 0.44 eV, against a bar of 0.40 and 0.38 for predicting no change", "work of separation": "an error in a change of 1.04 J/m², against a bar of 0.45 and 0.54 for predicting no change"}}, "known_limit": "Against measurements of liquid metals on crystals with a gap, this method's works of separation did worse than predicting no change. They are those of ideal, clean faces, and can be many times the measured ones, above all on diamond, SiC and nitrides.", "warnings": ["Nothing tests how far the two crystals would react in time, or whether this interface could be grown. Other faces, endings or oxygen contents can give very different values."], "caution": "Some of these results are doubtful; see the notes after them.", "substrate": {"formula": "MgF2", "space_group": "P4_2/mnm", "lattice_lengths_A": [4.586, 4.586, 3.027], "face": "(100)", "cells_in_the_ending": 1, "outer_planes_before_relaxing": "F, Mg at 0.9 Å, F at 1.8 Å, F at 2.3 Å", "on_the_relaxed_bare_face": "each element's outermost atom lies at a depth of 0.0 Å for F and 1.0 Å for Mg", "hse06_gap_eV": 9.63, "r2scan_rvv10_gap_without_spin_orbit_coupling_eV": 8.14, "spin_orbit_coupling_included": false, "bare_ionisation_energy_eV": 11.62, "bare_electron_affinity_eV": 1.99}, "film": {"formula": "ZrN", "space_group": "Fm-3m", "lattice_lengths_A": [4.58, 4.58, 4.58], "face": "(100)", "cells_in_the_ending": 1, "outer_planes_before_relaxing": "ZrN, ZrN at 2.3 Å", "on_the_relaxed_bare_face": "each element's outermost atom lies at a depth of 0.0 Å for N and 0.2 Å for Zr", "note": "The lattice lengths are the unstrained crystal's, and the bare levels the strained film's.", "bare_work_function_eV": 2.14}, "fit": "4 cells of ZrN(100) on 3 of MgF₂(100), with [001] along [010], in 41.6 Å² and 120 atoms; the film is strained by +0.1% and −0.9% in the plane and +0.4% along its normal", "values": {"electron_barrier_eV": 1.49, "hole_barrier_eV": 8.14, "work_of_separation_J_per_m2": 0.6, "shortest_distance_across_A": 2.28, "interface_dipole_eV": -1.34}, "standard_errors": {}, "definitions": {"electron_barrier_eV": "The substrate's conduction edge less the Fermi level.", "hole_barrier_eV": "The Fermi level less the substrate's valence edge.", "work_of_separation_J_per_m2": "The energy to part the interface into two relaxed slabs, with the film still strained.", "shortest_distance_across_A": "The shortest distance between an atom of the substrate and one of the film.", "interface_dipole_eV": "How far joining raises the film's levels against the substrate's, from where a common vacuum level puts them."}, "search": ["the learned potential PET-MAD, with D3's dispersion, relaxed 32 placings, and has a work of separation of 0.79 J/m² for this one", "MgF₂ ends, before relaxing and in one cell of its face, in F, Mg at 0.9 Å, F at 1.8 Å, F at 2.3 Å", "ZrN ends, before relaxing and in one cell of its face, in ZrN, ZrN at 2.3 Å"], "other_endings": [], "bonding": "shortest distance across 2.28 Å (Zr–F, the film's atom first); contacts within 1.17 times their covalent radii and 0.7 Å of both atoms' shortest: Zr–F 7.2 per nm² at 2.28–2.29 Å, Zr–Mg 2.4 per nm² at 3.20 Å", "structure": {"cell_A": [[0.0, 4.586, 0.0], [-9.08, 0.0, 0.0], [0.0, 0.0, 46.08]], "symbols": "F Mg F F Mg F F Mg F F Mg F F Mg F F Mg F F Mg F F Mg F F Mg F F Mg F F Mg F F Mg F F Mg F F Mg F F Mg F F Mg F F Mg F F Mg F F Mg F F Mg F F Mg F F Mg F F Mg F F Mg F Zr N Zr N Zr N Zr N Zr N Zr N Zr N Zr N Zr N Zr N Zr N Zr N Zr N Zr N Zr N Zr N Zr N Zr N Zr N Zr N Zr N Zr N Zr N Zr N", "substrate_atoms": 72, "positions_from_the_learned_potential_A": [[-6.05, 1.64, 7.06], [-4.54, 2.24, 8.04], [-6.05, 3.31, 8.89], [-4.54, 0.95, 9.5], [-6.05, 0.0, 10.38], [-4.54, 3.66, 11.26], [-6.05, 1.37, 11.79], [-4.54, 2.29, 12.69], [-6.05, 3.2, 13.59], [-4.54, 0.9, 14.07], [-6.05, 0.0, 14.98], [-4.54, 3.68, 15.88], [-6.05, 1.39, 16.37], [-4.54, 2.29, 17.27], [-6.05, 3.2, 18.18], [-4.54, 0.9, 18.66], [-6.05, 0.0, 19.57], [-4.54, 3.71, 20.57], [-6.0, 1.4, 20.97], [-4.52, 2.28, 21.89], [-6.1, 3.08, 22.9], [-4.46, 0.94, 23.43], [-6.07, 0.09, 24.05], [-4.79, 3.74, 25.17], [-3.03, 1.64, 7.06], [-1.51, 2.24, 8.04], [-3.03, 3.31, 8.89], [-1.51, 0.95, 9.5], [-3.03, 0.0, 10.38], [-1.51, 3.66, 11.26], [-3.03, 1.37, 11.79], [-1.51, 2.29, 12.69], [-3.03, 3.2, 13.59], [-1.51, 0.9, 14.07], [-3.03, 0.0, 14.98], [-1.51, 3.68, 15.88], [-3.03, 1.39, 16.37], [-1.51, 2.29, 17.27], [-3.03, 3.2, 18.18], [-1.51, 0.9, 18.66], [-3.03, 0.0, 19.57], [-1.51, 3.71, 20.57], [-3.02, 1.37, 21.02], [-1.53, 2.28, 21.89], [-3.03, 3.16, 22.88], [-1.59, 0.94, 23.43], [-3.03, 4.36, 24.37], [-1.26, 3.74, 25.17], [-0.0, 1.64, 7.06], [-7.57, 2.24, 8.04], [-0.0, 3.31, 8.89], [-7.57, 0.95, 9.5], [-0.0, 0.0, 10.38], [-7.57, 3.66, 11.26], [-9.08, 1.37, 11.79], [-7.57, 2.29, 12.69], [0.0, 3.2, 13.59], [-7.57, 0.9, 14.07], [0.0, 0.0, 14.98], [-7.57, 3.68, 15.88], [0.0, 1.39, 16.37], [-7.57, 2.29, 17.27], [0.0, 3.2, 18.18], [-7.57, 0.9, 18.66], [0.0, 0.0, 19.57], [-7.57, 3.72, 20.52], [-0.05, 1.4, 20.97], [-7.57, 2.28, 21.78], [-9.03, 3.08, 22.9], [-7.57, 0.71, 22.93], [-9.06, 0.09, 24.06], [-7.56, 0.57, 25.26], [-7.56, 3.46, 38.82], [-5.29, 3.46, 39.02], [-7.56, 1.16, 36.63], [-7.56, 3.46, 36.66], [-7.56, 3.46, 34.35], [-0.75, 3.46, 34.35], [-7.56, 1.17, 32.05], [-7.56, 3.46, 32.05], [-7.56, 3.45, 29.75], [-7.56, 1.16, 29.73], [-7.56, 1.14, 27.51], [-7.56, 3.42, 27.43], [-3.02, 3.46, 38.82], [-0.75, 3.46, 39.02], [-3.02, 1.16, 36.63], [-3.02, 3.46, 36.66], [-3.02, 3.46, 34.35], [-5.29, 3.46, 34.35], [-3.02, 1.17, 32.05], [-3.02, 3.46, 32.05], [-3.02, 3.46, 29.78], [-3.02, 1.17, 29.77], [-3.02, 1.18, 27.64], [-3.02, 3.47, 27.44], [-0.75, 1.16, 38.82], [-7.56, 1.16, 39.02], [-0.75, 3.46, 36.63], [-0.75, 1.16, 36.66], [-0.75, 1.17, 34.35], [-3.02, 1.17, 34.35], [-0.75, 3.46, 32.05], [-0.75, 1.17, 32.05], [-0.73, 1.17, 29.76], [-0.75, 3.46, 29.73], [-0.78, 3.46, 27.51], [-0.77, 1.17, 27.4], [-5.29, 1.16, 38.82], [-3.02, 1.16, 39.02], [-5.29, 3.46, 36.63], [-5.29, 1.16, 36.66], [-5.29, 1.17, 34.35], [-7.56, 1.17, 34.35], [-5.29, 3.46, 32.05], [-5.29, 1.17, 32.05], [-5.31, 1.17, 29.76], [-5.3, 3.46, 29.73], [-5.27, 3.46, 27.51], [-5.28, 1.17, 27.4]], "relaxed_positions_A": [[-6.05, 1.64, 7.06], [-4.54, 2.24, 8.04], [-6.05, 3.31, 8.89], [-4.54, 0.95, 9.5], [-6.05, 0.0, 10.38], [-4.54, 3.66, 11.26], [-6.05, 1.37, 11.79], [-4.54, 2.29, 12.69], [-6.05, 3.2, 13.59], [-4.54, 0.9, 14.07], [-6.05, 0.0, 14.98], [-4.54, 3.68, 15.88], [-6.05, 1.39, 16.37], [-4.54, 2.29, 17.27], [-6.05, 3.2, 18.18], [-4.54, 0.9, 18.66], [-6.05, 0.0, 19.57], [-4.54, 3.7, 20.53], [-6.01, 1.42, 20.91], [-4.52, 2.28, 21.93], [-6.12, 3.1, 22.84], [-4.52, 0.85, 23.3], [-6.08, 0.06, 24.05], [-5.0, 3.57, 25.2], [-3.03, 1.64, 7.06], [-1.51, 2.24, 8.04], [-3.03, 3.31, 8.89], [-1.51, 0.95, 9.5], [-3.03, 0.0, 10.38], [-1.51, 3.66, 11.26], [-3.03, 1.37, 11.79], [-1.51, 2.29, 12.69], [-3.03, 3.2, 13.59], [-1.51, 0.9, 14.07], [-3.03, 0.0, 14.98], [-1.51, 3.68, 15.88], [-3.03, 1.39, 16.37], [-1.51, 2.29, 17.27], [-3.03, 3.2, 18.18], [-1.51, 0.9, 18.66], [-3.03, 0.0, 19.57], [-1.51, 3.7, 20.53], [-3.03, 1.41, 20.97], [-1.54, 2.28, 21.93], [-3.03, 3.16, 22.93], [-1.53, 0.85, 23.3], [-3.03, 4.41, 24.51], [-1.05, 3.57, 25.2], [-0.0, 1.64, 7.06], [-7.57, 2.24, 8.04], [-0.0, 3.31, 8.89], [-7.57, 0.95, 9.5], [-0.0, 0.0, 10.38], [-7.57, 3.66, 11.26], [-9.08, 1.37, 11.79], [-7.57, 2.29, 12.69], [0.0, 3.2, 13.59], [-7.57, 0.9, 14.07], [0.0, 0.0, 14.98], [-7.57, 3.68, 15.88], [0.0, 1.39, 16.37], [-7.57, 2.29, 17.27], [0.0, 3.2, 18.18], [-7.57, 0.9, 18.66], [0.0, 0.0, 19.57], [-7.57, 3.71, 20.47], [-0.05, 1.42, 20.91], [-7.57, 2.28, 21.76], [-9.02, 3.1, 22.84], [-7.57, 0.73, 22.93], [-9.05, 0.06, 24.05], [-7.57, 0.5, 25.27], [-7.57, 3.31, 38.8], [-5.3, 3.31, 39.0], [-7.57, 1.02, 36.61], [-7.57, 3.31, 36.64], [-7.57, 3.31, 34.33], [-0.76, 3.31, 34.33], [-7.57, 1.02, 32.03], [-7.57, 3.31, 32.03], [-7.57, 3.3, 29.78], [-7.57, 1.02, 29.67], [-7.57, 1.01, 27.51], [-7.57, 3.29, 27.47], [-3.03, 3.31, 38.8], [-0.76, 3.31, 39.0], [-3.03, 1.02, 36.61], [-3.03, 3.31, 36.64], [-3.03, 3.31, 34.33], [-5.3, 3.31, 34.33], [-3.03, 1.02, 32.03], [-3.03, 3.31, 32.03], [-3.03, 3.32, 29.78], [-3.03, 1.02, 29.65], [-3.03, 1.06, 27.46], [-3.03, 3.3, 27.48], [-0.76, 1.02, 38.8], [-7.57, 1.02, 39.0], [-0.76, 3.31, 36.61], [-0.76, 1.02, 36.64], [-0.76, 1.02, 34.33], [-3.03, 1.02, 34.33], [-0.76, 3.31, 32.03], [-0.76, 1.02, 32.03], [-0.76, 1.03, 29.78], [-0.76, 3.32, 29.64], [-0.77, 3.31, 27.44], [-0.74, 1.04, 27.47], [-5.3, 1.02, 38.8], [-3.03, 1.02, 39.0], [-5.3, 3.31, 36.61], [-5.3, 1.02, 36.64], [-5.3, 1.02, 34.33], [-7.57, 1.02, 34.33], [-5.3, 3.31, 32.03], [-5.3, 1.02, 32.03], [-5.29, 1.03, 29.78], [-5.29, 3.32, 29.64], [-5.28, 3.31, 27.44], [-5.31, 1.03, 27.47]], "largest_force_eV_per_A": 0.069}, "notes_on_the_results": {"warnings": ["The joined cell has rearranged, moving an atom of F in MgF₂ by 1.4 Å, and another search could end elsewhere."]}, "run_times": ["structure search with the learned potential PET-MAD and D3 (120 atoms): 244 s on 16 vCPUs (AMD EPYC).", "r²SCAN+rVV10 potentials and edges of a bulk crystal in our DFT code (6 atoms): 3 s on 16 vCPUs (AMD EPYC).", "HSE06 band edges of a bulk crystal in our DFT code (6 atoms): 5 s on 16 vCPUs (Intel Xeon).", "r²SCAN+rVV10 relaxation of a slab in our DFT code, 3 runs (48 to 120 atoms): 36 to 497 s each on 16 vCPUs (AMD EPYC, Intel Xeon).", "r²SCAN+rVV10 single point of a slab in our DFT code, 3 runs (48 to 120 atoms): 36 to 218 s each on 16 vCPUs (AMD EPYC)."]}